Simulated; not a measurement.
{"series": "Interstitials at the single Shockley stacking fault (4,2) on (0 0 0 1) in 6H-SiC", "what_changes": "the guest", "about": "These values are gathered from the members' own records, and the series may have further members that aren't given here. A pair of members is compared in the methods that have both. The methods disagree on it if two put it in opposite orders, each by more than any stated margin, and it's otherwise too close to tell if one is within that margin. Signs are counted likewise. A percentage is null where the mean size is within the margin. Agreement between methods doesn't show that they're right.", "quantities": [{"quantity": "the segregation energy on the lowest site found near the fault's middle, in eV", "methods_and_checks": [{"for": ["interstitial H, at a charge of +1", "interstitial Li, at a charge of +1", "interstitial Na, at a charge of +1", "interstitial Cu, at a charge of +1"], "about": "Each energy is against a site far from the fault, and is negative where the fault binds the guest. The fault is polar: in r²SCAN an electron's potential energy steps by +0 eV across it, as the height rises towards the cation face. So a positive guest lies 0.000 eV higher anywhere below the fault, until free carriers screen the step. Its energies are shifted to count from the crystal on the other side, with the repeated cell's own field taken out. Every method takes r²SCAN's step, so they agree more than they otherwise would. r²SCAN relaxed a member in the DFT code, with plane waves and PAW, and any other functional is a single point on that structure, scaled to its own volume but for HSE06 and TASK. No segregation energy has been checked against a measurement."}, {"for": ["interstitial He, neutral"], "about": "Each energy is against a site far from the fault, and is negative where the fault binds the guest. r²SCAN relaxed a member in the DFT code, with plane waves and PAW, and any other functional is a single point on that structure, scaled to its own volume but for HSE06 and TASK. No segregation energy has been checked against a measurement."}], "members": [{"member": "interstitial H, at a charge of +1", "r2SCAN": 0.0, "HSE06": 0.0, "PBEsol": 0.0}, {"member": "interstitial He, neutral", "r2SCAN": 0.0, "HSE06": 0.0, "PBEsol": 0.0}, {"member": "interstitial Li, at a charge of +1", "r2SCAN": 0.0, "HSE06": 0.0, "PBEsol": 0.0}, {"member": "interstitial Na, at a charge of +1", "r2SCAN": 0.044, "HSE06": 0.046, "PBEsol": 0.043}, {"member": "interstitial Cu, at a charge of +1", "r2SCAN": -0.003, "HSE06": -0.002, "PBEsol": -0.004}], "agreement": {"margin": 0.01, "all methods": {"on_each_member's_sign": {"agree": 1, "disagree": 0, "too_close_to_tell": 4}, "on_each_pair's_order": {"agree": 4, "disagree": 0, "too_close_to_tell": 6}}, "HSE06 against r2SCAN": {"on_each_member's_sign": {"agree": 1, "disagree": 0, "too_close_to_tell": 4}, "on_each_pair's_order": {"agree": 4, "disagree": 0, "too_close_to_tell": 6}, "mean_difference": 0.0006, "mean_absolute_difference_as_percent_of_the_mean_size": null, "mean_absolute_difference_in_changes_between_members_as_percent_of_their_mean_size": 5.3}, "PBEsol against r2SCAN": {"on_each_member's_sign": {"agree": 1, "disagree": 0, "too_close_to_tell": 4}, "on_each_pair's_order": {"agree": 4, "disagree": 0, "too_close_to_tell": 6}, "mean_difference": -0.0004, "mean_absolute_difference_as_percent_of_the_mean_size": null, "mean_absolute_difference_in_changes_between_members_as_percent_of_their_mean_size": 3.2}}}]}